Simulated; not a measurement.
{"formula": "Fr2KCrH6", "space_group": "Fm-3m", "property": "magnetic ground state among collinear orders", "method": {"name": "r²SCAN", "program": "dft", "known_error": "On insulators without a U in our tests, it told rightly whether a magnet has a net moment or is an antiferromagnet in 124 of 135, missed measured ordered moments by 0.4 μB on average, and gave an order to 9 of 22 that really have none."}, "notes": ["The moments are spins alone, and a site's is that within a sphere whose radius is about 0.4 of its atom's shortest bond.", "The values with spin–orbit coupling rest on a further run, with no atom moved and the spins started along c. All the others leave it out.", "Nearly all the compounds of Fr from which the hull is built are copies of like elements' compounds, so a missing competing phase is likelier than usual."], "caution": "Some of these results are doubtful; see the notes after them.", "structure": {"cell": {"a": 9.049}, "sites": [["Fr", "8c", 0.25, 0.25, 0.25], ["K", "4a", 0, 0, 0], ["Cr", "4b", 0.5, 0.5, 0.5], ["H", "24e", 0.3045, 0, 0]], "relaxed_in": "r²SCAN", "starting_structure": "a guess, made by putting other elements into another crystal's structure, with its cell estimated from like compounds, by learned potentials and a fit to DFT's volumes"}, "values": {"magnetic_order": "antiferromagnetic", "kind_of_order_is_decided_in_this_method": true, "net_moment_μB_per_formula_unit": 0.0, "site_moments_μB": {"Cr": [2.22, -2.22]}, "with_spin_orbit": {"sizes_of_spin_moments_μB": {"Cr": 2.21}}, "without_it_on_the_same_k_points": {"sizes_of_spin_moments_μB": {"Cr": 2.22}}, "list_of_orders": [{"order": "the ground state's order (spins opposed in half of the Cr–Cr pairs at 6.40 Å)", "energy_meV_per_magnetic_atom": -0.7}, {"order": "spins opposed in 2/3 of the Cr–Cr pairs at 6.40 Å", "energy_meV_per_magnetic_atom": -0.5}, {"order": "parallel spins", "energy_meV_per_magnetic_atom": 0}, {"order": "no moments", "energy_meV_per_magnetic_atom": 3059}]}, "ground_state": {"method": "r²SCAN", "program": "dft", "energy_above_hull_meV_per_atom": 0}, "notes_on_the_results": {"notes": ["By their coarse meshes of k-points, the list's energies can be several meV off.", "The lowest orders that were compared lie within 1 meV per magnetic atom of each other, so in this method the crystal would order only below about 10 K, if at all, unless other pairs of spins couple more strongly.", "Spins are opposed in half of the Cr–Cr pairs at 6.40 Å and in all at 9.05 Å. The spins form alternating (111) layers, 5.2 Å apart. With its spins parallel, the net moment is 3.00 μB per formula unit, which counts the spin outside the spheres too.", "This is the lowest state found from four collinear starts. The list's distances and energies, per Cr, are from rougher runs with fewer k-points, on the structure relaxed from parallel spins. With the full k-points, and relaxed only where that promised a gain, this state lies 0.7 meV per Cr below parallel spins. Relaxing this order promised next to no gain, so its structure is the one to which the parallel start relaxed. In the list, the state at +3059 is a metal.", "Without a U, the gap in r²SCAN of a compound with moments on an open d shell can be several times too narrow."]}}